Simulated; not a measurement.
{"series": "Sb clusters on bare RuAl(110)", "what_changes": "the number of atoms", "about": "These values are gathered from the members' own records, and the series may have further members that aren't given here. A pair of members is compared in the methods that have both. The methods disagree on it if two put it in opposite orders, each by more than any stated margin, and it's otherwise too close to tell if one is within that margin. Signs are counted likewise. A percentage is null where the mean size is within the margin. Agreement between methods doesn't show that they're right.", "quantities": [{"quantity": "binding of the last atom, against a lone adatom, in eV", "methods_and_checks": ["Slab DFT in our DFT code, on the lowest flat and heaped clusters that a search with learned potentials and DFT found. Each semilocal method relaxed those, and any hybrid's or VASP's values are single points. A positive binding is a gain. One that breaks or much stretches a bond of the slab counts as reacted, and is used only where no other was found, or where most clusters react. A cluster is heaped if an atom sits on top of others, or stands over 1.2 Å above one and clearly further from the slab, so an upright one counts. Any other is called flat, and can be tilted, puckered or even three-dimensional. Either may be a saddle. This method missed our own marks against measurements. In r²SCAN+rVV10, dimers' binding on metals had a median error of 47% (0.09 eV; always guessing the measured median gives 34%), too strong in 6 of 14, with the right sign in 10 of 11 changes over 0.1 eV. Lone atoms' binding, nearly all on metals, had a median error of 26% (0.53 eV; always guessing the measured median gives 15%), too strong in 21 of 26, with the right sign in 48 of 62 changes over 0.1 eV. Whether the flat cluster of six is the lower gave the observed wetting in 50 of 59 pairs, and wrongly said 'wets' in 9 and 'does not wet' in 0, while guessing that metals alone are wetted gets 50. No nitride, silica or passivated face was among these. The search can miss a form's lowest cluster, and the slab, its mesh or a sheet's cell can be too small. A search of twice the effort from another seed, on 25 random pairs whose surface mostly stays intact, ended over 0.1 eV lower for 8 of 129 structures and as much higher for 1 (by at most 1.2 eV, or 11% of that one's binding against free atoms). It found 6 forms that the first hadn't, and missed 3. With a denser mesh (and a metal one layer thicker) or a wider sheet, the binding per atom of 12 clusters of four against free atoms moved by at most 0.09 eV (2%). Heaped less flat moved by at most 0.11 eV (10% of its mean size), but for one case whose new search missed the lowest heap, by 2.0 eV."], "members": [{"member": "2 atoms", "note": "Its own record lists doubts.", "PBEsol": 0.09, "RPBE": 0.04}, {"member": "3 atoms", "note": "Its own record lists doubts.", "PBEsol": -0.04, "RPBE": -0.04}, {"member": "4 atoms", "note": "Its own record lists doubts.", "PBEsol": 0.13, "RPBE": 0.09}, {"member": "5 atoms", "note": "Its own record lists doubts.", "PBEsol": 0.08, "RPBE": 0.05}, {"member": "6 atoms", "note": "Its own record lists doubts.", "PBEsol": 0.1}]}, {"quantity": "heaped less flat, for the whole cluster (positive if flat is lower), in eV", "methods_and_checks": ["Slab DFT in our DFT code, on the lowest flat and heaped clusters that a search with learned potentials and DFT found. Each semilocal method relaxed those, and any hybrid's or VASP's values are single points. A positive binding is a gain. One that breaks or much stretches a bond of the slab counts as reacted, and is used only where no other was found, or where most clusters react. A cluster is heaped if an atom sits on top of others, or stands over 1.2 Å above one and clearly further from the slab, so an upright one counts. Any other is called flat, and can be tilted, puckered or even three-dimensional. Either may be a saddle. This method missed our own marks against measurements. In r²SCAN+rVV10, dimers' binding on metals had a median error of 47% (0.09 eV; always guessing the measured median gives 34%), too strong in 6 of 14, with the right sign in 10 of 11 changes over 0.1 eV. Lone atoms' binding, nearly all on metals, had a median error of 26% (0.53 eV; always guessing the measured median gives 15%), too strong in 21 of 26, with the right sign in 48 of 62 changes over 0.1 eV. Whether the flat cluster of six is the lower gave the observed wetting in 50 of 59 pairs, and wrongly said 'wets' in 9 and 'does not wet' in 0, while guessing that metals alone are wetted gets 50. No nitride, silica or passivated face was among these. The search can miss a form's lowest cluster, and the slab, its mesh or a sheet's cell can be too small. A search of twice the effort from another seed, on 25 random pairs whose surface mostly stays intact, ended over 0.1 eV lower for 8 of 129 structures and as much higher for 1 (by at most 1.2 eV, or 11% of that one's binding against free atoms). It found 6 forms that the first hadn't, and missed 3. With a denser mesh (and a metal one layer thicker) or a wider sheet, the binding per atom of 12 clusters of four against free atoms moved by at most 0.09 eV (2%). Heaped less flat moved by at most 0.11 eV (10% of its mean size), but for one case whose new search missed the lowest heap, by 2.0 eV."], "members": [{"member": "3 atoms", "note": "Its own record lists doubts.", "PBEsol": 2.7, "r²SCAN+rVV10": 2.79, "RPBE": 2.34}, {"member": "4 atoms", "note": "Its own record lists doubts.", "PBEsol": 2.51, "r²SCAN+rVV10": 2.56, "RPBE": 2.12}, {"member": "5 atoms", "note": "Its own record lists doubts.", "PBEsol": 1.71, "r²SCAN+rVV10": 2.0, "RPBE": 1.56}, {"member": "6 atoms", "note": "Its own record lists doubts.", "PBEsol": 2.64, "r²SCAN+rVV10": 2.73, "RPBE": 2.26}], "agreement": {"margin": 0.05, "all methods": {"on_each_member's_sign": {"agree": 4, "disagree": 0}, "on_each_pair's_order": {"agree": 6, "disagree": 0}}, "r²SCAN+rVV10 against PBEsol": {"on_each_member's_sign": {"agree": 4, "disagree": 0}, "on_each_pair's_order": {"agree": 6, "disagree": 0}, "mean_difference": 0.13, "mean_absolute_difference_as_percent_of_the_mean_size": 5.4, "mean_absolute_difference_in_changes_between_members_as_percent_of_their_mean_size": 23.2}, "RPBE against PBEsol": {"on_each_member's_sign": {"agree": 4, "disagree": 0}, "on_each_pair's_order": {"agree": 6, "disagree": 0}, "mean_difference": -0.32, "mean_absolute_difference_as_percent_of_the_mean_size": 13.4, "mean_absolute_difference_in_changes_between_members_as_percent_of_their_mean_size": 23.9}}}]}